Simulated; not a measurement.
{"material": "amorphous Si₅₈Mg₂₂Ta₂₀ oxynitride with 23% N", "family": "silicate, aluminate and oxynitride glasses", "design": {"Al": 0, "Mg": 22, "Sr": 0, "La": 0, "Y": 0, "Sc": 0, "Ta": 20, "Ti": 0, "nitrogen": 23}, "nominal_atomic_percent": {"Si": 21.59, "Mg": 8.19, "Ta": 7.45, "O": 48.33, "N": 14.44}, "method": "One small cell of this glass, which a learned potential quenched from the melt. r²SCAN in the DFT code relaxed the atoms without spin, in a cell whose volume the potential had set, and HSE06 was run on the result. A gap lies between a cell's highest filled and lowest empty levels at Γ, so tail and defect states count. The formation energy is from the elements' crystals and O₂ and N₂ molecules, with no correction. The quench is many orders of magnitude faster than any real melt's, and the glass has no hydrogen or pores, so a deposited film may be denser or lighter. This composition may crystallise, unmix or lose nitrogen when it is really melted.", "check_against_measurements": "None of these values has been checked against measurements.", "atoms_in_the_cell": {"Mg": 7, "N": 12, "O": 40, "Si": 18, "Ta": 6}, "shows_crystalline_order": false, "formation_energy_ev_per_atom": -2.46, "r2scan_gap_ev": 2.868, "hse06_gap_ev": 3.898, "relaxation": {"converged": true, "steps": 9, "energy_change_ev": -0.216, "largest_force_left_ev_per_angstrom": 0.029}, "structure_from_the_learned_potential": {"cubic_cell_side_angstrom": 10.374, "positions_angstrom": {"Mg": [[5.877, 9.943, 2.343], [3.178, 8.48, 3.296], [0.778, 5.628, 8.762], [6.896, 8.286, 5.06], [4.843, 1.882, 0.137], [0.971, 3.36, 0.36], [6.939, 1.742, 7.863]], "N": [[5.571, 2.289, 4.837], [5.032, 1.551, 2.168], [5.915, 6.868, 3.775], [2.914, 7.344, 9.857], [2.978, 10.005, 8.656], [7.361, 4.439, 9.752], [5.169, 5.934, 8.729], [8.605, 1.952, 8.89], [10.308, 7.046, 7.452], [5.016, 8.62, 8.373], [6.076, 3.545, 7.348], [1.093, 1.538, 9.606]], "O": [[2.242, 4.629, 9.872], [7.626, 1.646, 3.11], [2.265, 2.42, 2.292], [10.208, 2.458, 3.457], [2.97, 0.008, 3.303], [9.643, 0.536, 1.75], [3.196, 0.715, 0.677], [1.793, 5.226, 6.758], [9.535, 8.046, 1.976], [5.464, 0.96, 8.955], [4.832, 3.744, 9.907], [0.777, 8.839, 5.375], [1.904, 3.767, 4.555], [9.094, 8.904, 9.192], [4.589, 0.315, 6.507], [3.485, 3.109, 6.555], [8.637, 8.711, 6.282], [9.346, 0.117, 4.376], [7.491, 7.24, 8.062], [0.852, 2.814, 6.732], [2.69, 7.704, 7.2], [8.848, 5.559, 2.561], [9.043, 3.471, 0.918], [6.44, 3.842, 2.549], [4.288, 5.842, 1.592], [7.328, 9.616, 1.083], [7.161, 0.601, 6.383], [4.771, 4.876, 5.25], [4.742, 8.395, 1.96], [3.315, 7.099, 4.752], [6.006, 9.884, 4.33], [0.465, 6.608, 0.297], [1.85, 7.585, 2.102], [0.552, 6.423, 4.317], [1.165, 9.33, 0.196], [10.191, 0.291, 6.991], [0.948, 4.548, 2.192], [10.142, 3.968, 9.04], [6.694, 6.478, 1.213], [5.681, 7.154, 6.26]], "Si": [[3.353, 1.15, 2.303], [9.847, 9.736, 5.713], [4.814, 6.467, 4.973], [5.88, 7.251, 7.902], [2.047, 3.733, 6.166], [2.073, 0.242, 9.941], [8.935, 7.961, 7.825], [9.193, 1.21, 3.174], [8.713, 3.433, 9.663], [3.315, 8.323, 8.531], [5.942, 4.377, 8.782], [4.615, 10.281, 8.089], [5.849, 0.664, 5.48], [5.019, 3.469, 6.027], [5.429, 6.941, 2.184], [1.62, 7.753, 0.484], [1.212, 3.283, 3.208], [6.127, 2.361, 3.205]], "Ta": [[9.067, 9.367, 0.736], [3.813, 5.537, 10.168], [7.581, 4.797, 1.42], [0.187, 6.396, 2.489], [1.291, 7.078, 6.063], [10.362, 1.812, 8.105]]}}, "structure_relaxed_by_dft": {"cubic_cell_side_angstrom": 10.374, "positions_angstrom": {"Mg": [[5.819, 9.917, 2.349], [3.145, 8.485, 3.323], [0.801, 5.632, 8.78], [6.889, 8.253, 5.0], [4.873, 1.892, 0.126], [0.934, 3.37, 0.376], [6.961, 1.741, 7.85]], "N": [[5.567, 2.286, 4.834], [5.041, 1.533, 2.165], [5.917, 6.848, 3.757], [2.956, 7.33, 9.876], [3.011, 10.007, 8.67], [7.389, 4.463, 9.72], [5.158, 5.929, 8.701], [8.621, 1.975, 8.867], [10.304, 7.048, 7.472], [5.041, 8.631, 8.346], [6.071, 3.52, 7.351], [1.079, 1.532, 9.644]], "O": [[2.258, 4.615, 9.919], [7.626, 1.642, 3.111], [2.26, 2.433, 2.285], [10.218, 2.44, 3.468], [2.947, 0.009, 3.27], [9.614, 0.533, 1.746], [3.213, 0.758, 0.662], [1.8, 5.236, 6.741], [9.528, 8.074, 2.004], [5.497, 0.96, 8.957], [4.882, 3.778, 9.939], [0.747, 8.811, 5.406], [1.902, 3.768, 4.553], [9.084, 8.892, 9.205], [4.629, 0.327, 6.506], [3.485, 3.106, 6.551], [8.629, 8.722, 6.3], [9.353, 0.111, 4.375], [7.496, 7.213, 8.052], [0.848, 2.842, 6.742], [2.683, 7.725, 7.239], [8.831, 5.604, 2.474], [9.053, 3.501, 0.894], [6.43, 3.824, 2.514], [4.196, 5.82, 1.651], [7.319, 9.552, 1.131], [7.2, 0.635, 6.357], [4.757, 4.875, 5.263], [4.692, 8.375, 1.957], [3.317, 7.1, 4.762], [6.012, 9.888, 4.32], [0.472, 6.623, 0.274], [1.838, 7.569, 2.111], [0.514, 6.441, 4.297], [1.208, 9.315, 0.203], [10.213, 0.3, 6.992], [0.925, 4.547, 2.205], [10.189, 3.958, 9.038], [6.58, 6.441, 1.139], [5.686, 7.161, 6.241]], "Si": [[3.349, 1.159, 2.291], [9.833, 9.744, 5.725], [4.812, 6.457, 4.965], [5.875, 7.243, 7.884], [2.052, 3.736, 6.168], [2.086, 0.24, 9.944], [8.92, 7.972, 7.833], [9.19, 1.208, 3.176], [8.739, 3.455, 9.641], [3.359, 8.326, 8.566], [5.956, 4.397, 8.755], [4.64, 10.296, 8.081], [5.882, 0.664, 5.477], [5.023, 3.466, 6.028], [5.376, 6.926, 2.182], [1.647, 7.738, 0.491], [1.211, 3.278, 3.217], [6.121, 2.353, 3.213]], "Ta": [[9.045, 9.359, 0.757], [3.836, 5.506, 10.206], [7.539, 4.808, 1.384], [0.19, 6.394, 2.499], [1.301, 7.09, 6.124], [0.007, 1.819, 8.109]]}}, "run_times": ["a learned potential's quench at 7 K/ps in LAMMPS, 4 melts to a run, 4 runs (400 to 403 atoms): 3,202 to 3,856 s each on 4 vCPUs (AMD EPYC).", "a learned potential's quench of 6 small cells in LAMMPS (83 atoms): 223 s on 4 vCPUs (AMD EPYC).", "r²SCAN relaxation, 6 runs (81 to 83 atoms): 45 to 80 s each on 16 vCPUs (Intel Xeon).", "r²SCAN single point, 6 runs (81 to 83 atoms): 7 to 13 s each on 16 vCPUs (Intel Xeon).", "HSE06 single point, 6 runs (81 to 83 atoms): 16 to 41 s each on 16 vCPUs (Intel Xeon)."]}